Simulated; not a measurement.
{"property": "nucleation of a metal on a surface: a small cluster", "metal": "W", "atoms": 3, "substrate": "Si(110), with one H on each top Si atom", "series": ["W clusters on Si(110), with one H on each top Si atom, by the number of atoms", "Clusters of 3 atoms on Si(110), with one H on each top Si atom, by the metal", "Clusters of 3 W atoms, by the substrate"], "slab": "The slab was cut from the bulk crystal, with 5 atomic layers and an H-capped back. The lowest layer and its H are held. Its cell has 84 atoms.", "method": "Plane-wave PAW DFT, with a dipole correction, a 2×2 k-mesh shifted off Γ and 0.03 eV of Gaussian smearing, from which the energies are extrapolated to none. r²SCAN+rVV10 (cutoff 510 eV) chose the structures. PBEsol (510 eV) and rev-vdW-DF2 (510 eV) relaxed those again wherever they give a value, with no wider search. All are on r²SCAN+rVV10's lattice. In the DFT code each final energy had a search for lower electronic states with collinear spins, which doesn't try every magnetic order. There is no spin–orbit, zero-point or thermal term, and no vibrations were calculated. The free atom is in each method's lowest state, which needn't be the real atom's.", "search": "The learned potentials PET-MAD-S v1.6.0 and PET-OMat-S v1.0.0 (with D3) and a third one relaxed 530 random, grown and altered starts, and any that split or came within 4.3 Å of its periodic image was dropped. r²SCAN+rVV10 at 450 eV on a 1×1 k-mesh shifted off Γ began to relax 8 of their low structures, and went on with 3, of which 1 had the full settings. A potential also chose some of the relaxations' steps, but every structure here ends on DFT's own forces (at most 0.06 eV/Å, or 0.08 in the other relaxed methods).", "definitions": "On the learned potentials most of this metal's clusters break bonds of this surface, so flat and heaped ones aren't compared. The energies are of the lowest structure that was met by relaxing clusters onto the surface, and include any reaction, so the binding against free atoms is only a lower bound. A positive binding is a gain.", "known_errors": "This method missed our own marks against measurements. In r²SCAN+rVV10, dimers' binding on metals had a median error of 47% (0.09 eV; always guessing the measured median gives 34%), too strong in 6 of 14, with the right sign in 10 of 11 changes over 0.1 eV. Lone atoms' binding, nearly all on metals, had a median error of 26% (0.53 eV; always guessing the measured median gives 15%), too strong in 21 of 26, with the right sign in 48 of 62 changes over 0.1 eV. Whether the flat cluster of six is the lower gave the observed wetting in 50 of 59 pairs, and wrongly said 'wets' in 9 and 'does not wet' in 0, while guessing that metals alone are wetted gets 50. No nitride, silica or passivated face was among these. A search of twice the effort from another seed, on 5 random pairs of this sort, ended over 0.1 eV lower for 3 of 10 structures and as much higher for 1 (by at most 0.6 eV, or 4% of that one's binding against free atoms).", "doubts": ["Some of these results are doubtful; see the notes after them."], "energies_eV": {"energy per atom over the bulk metal": {"r²SCAN+rVV10": 2.79, "PBEsol": 2.39, "rev-vdW-DF2": 2.66}, "binding per atom, against free atoms": {"r²SCAN+rVV10": 5.56, "PBEsol": 6.76, "rev-vdW-DF2": 6.07}}, "structures_in_r²SCAN+rVV10": {"surface_cell_ang": [[11.53, 0.0], [0.0, 10.87]], "lowest": {"shape": "planar", "distances_between_neighbours_ang": [2.41, 2.59, 3.09], "each_atom's_nearest_in_the_slab_ang": ["H 1.80, Si 2.49, Si 2.53, Si 2.59, Si 2.59, Si 2.64, Si 2.72", "H 1.72, H 1.94, Si 2.63, Si 2.66, Si 2.78", "H 1.73, Si 2.47, Si 2.57, Si 2.64, Si 2.69, Si 2.78, Si 2.79"], "heights_over_the_clean_slab's_highest_atom_but_H_ang": [0.13, 1.45, 0.36], "slab_bonds_parted": {"H–Si": 3, "Si–Si": 1}, "largest_move_of_a_slab_atom_but_H_ang": 1.16, "atoms'_Hirshfeld_moments_muB": [0.3, 0.4, 0.2], "moment_of_the_cell_muB": 2.0, "highest_filled_and_lowest_empty_level_on_the_mesh_from_the_vacuum_eV": [-4.47, -4.08], "binding_within_the_cluster_lifted_off_and_frozen_eV": 6.26, "binding_of_that_frozen_cluster_to_the_slab_eV": 10.43, "distance_to_its_periodic_image_ang": 8.4, "atoms_from_its_middle_ang": ["W -1.56 -0.52 -0.51", "W 0.03 1.03 0.80", "W 1.53 -0.51 -0.29"], "nearest_slab_atoms_ang": ["H 0.19 0.55 2.45", "H 1.60 -1.23 1.28", "H -1.34 -0.25 1.25", "H 3.44 -0.68 0.27", "Si -0.02 -2.30 0.43", "Si -3.76 -1.68 -0.51", "Si 0.15 -0.57 -2.46", "Si -1.72 0.93 -2.66", "Si -1.88 2.09 -0.66", "Si 2.04 2.06 -0.60", "Si 3.83 -1.78 -0.84", "Si -1.93 -3.21 -0.70", "Si 0.11 3.39 -0.66", "Si 2.09 0.89 -2.63", "Si 1.95 -3.25 -0.64", "Si -3.64 -0.52 -2.56", "H 0.09 4.26 0.56"]}}, "lone_adatom": {"in_r²SCAN+rVV10": {"each_atom's_nearest_in_the_slab_ang": ["H 1.69, H 1.69, H 1.69, Si 2.42, Si 2.42, Si 2.57, Si 2.76, Si 2.78"], "heights_over_the_clean_slab's_highest_atom_but_H_ang": [0.36], "slab_bonds_parted": {"H–Si": 3}, "largest_move_of_a_slab_atom_but_H_ang": 0.16, "atoms'_Hirshfeld_moments_muB": [0.0], "moment_of_the_cell_muB": 0.0, "highest_filled_and_lowest_empty_level_on_the_mesh_from_the_vacuum_eV": [-5.29, -3.9]}}, "free_atom's_unpaired_electrons": {"r²SCAN+rVV10": 6.0, "PBEsol": 6.0, "rev-vdW-DF2": 6.0, "HSE06+D3(BJ)": 6.0}, "bulk_metal_cohesive_energy_eV": {"r²SCAN+rVV10": 8.35, "PBEsol": 9.14, "rev-vdW-DF2": 8.73}, "clean_slab_in_r²SCAN+rVV10": {"band_edges_from_the_vacuum_on_a_2x2_mesh_through_Gamma_eV": [-4.82, -3.58]}, "other_runs": "Those of the lone adatom, the clean slab and the other references are in this pair's record of two atoms, and each smaller cluster's in its own.", "notes_on_the_results": {"doubts": ["Where a surface reacts, a wider search often finds a lower lone adatom, and this one has had none. So no binding of a lone adatom, or against one, is given.", "On the learned potentials, bonds of the slab parted under 100% of the clusters of four that were let down on it. Such structures are many, so a lower one may well have been missed, for the lone adatom too."]}, "run_times": ["relaxations with a learned potential, and not DFT, 2 runs (87 atoms): 24 to 34 s each on one shared H100.", "search for a cluster's structures on the learned potential PET-MAD-S v1.6.0 (87 atoms): 2,184 s on 8 vCPUs (AMD EPYC).", "search for a cluster's structures on the learned potential PET-OMat-S v1.0.0 (87 atoms): 845 s on 8 vCPUs (Intel Xeon).", "r²SCAN+rVV10 points of a first look at a cluster, in the DFT code, 6 runs (87 atoms): 140 to 449 s each on 8 vCPUs (AMD EPYC, AMD EPYC 9755, Intel Xeon).", "r²SCAN+rVV10 points of a first look at a cluster (first steps chosen on PET-MAD-S v1.6.0, corrected to them), in the DFT code (87 atoms): 355 s on 8 vCPUs (AMD EPYC 9755).", "r²SCAN+rVV10 points of a first look at a cluster (first steps chosen on PET-OMat-S v1.0.0, corrected to them), in the DFT code (87 atoms): 380 s on 8 vCPUs (Intel Xeon).", "r²SCAN+rVV10 points that relax a cluster (first steps chosen on PET-OMat-S v1.0.0, corrected to them), in the DFT code (87 atoms): 54 s on 8 vCPUs (Intel Xeon).", "r²SCAN+rVV10 points that relax a cluster (first steps chosen on PET-MAD-S v1.6.0, corrected to them), in the DFT code (87 atoms): 253 s on 8 vCPUs (AMD EPYC 9755).", "r²SCAN+rVV10 points that relax a cluster, in the DFT code (87 atoms): 66 s on 8 vCPUs (AMD EPYC 9755).", "r²SCAN+rVV10 points that relax a cluster, with the search for lower states (first steps chosen on PET-MAD-S v1.6.0, corrected to them), in the DFT code (87 atoms): 475 s on 16 vCPUs (AMD EPYC).", "PBEsol points that relax a cluster, with the search for lower states (first steps chosen on PET-MAD-S v1.6.0, corrected to them), in the DFT code (87 atoms): 264 s on 16 vCPUs (AMD EPYC 9755).", "rev-vdW-DF2 points that relax a cluster, with the search for lower states (first steps chosen on PET-MAD-S v1.6.0, corrected to them), in the DFT code (87 atoms): 803 s on 16 vCPUs (Intel Xeon).", "r²SCAN+rVV10 single points of a cluster lifted off its slab, with the search for lower states, in the DFT code (3 atoms): 236 s on 8 vCPUs (Intel Xeon)."]}